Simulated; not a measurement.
{"property": "nucleation of a metal on a surface: a small cluster, flat against heaped", "metal": "Ag", "atoms": 2, "substrate": "bare MgO(100)", "series": ["Ag clusters on bare MgO(100), by the number of atoms", "Clusters of 2 atoms on bare MgO(100), by the metal", "Clusters of 2 Ag atoms, by the substrate"], "slab": "The slab was cut from the bulk crystal, with 3 planes, of which the lowest is held. Its back is bare and relaxed. Its cell has 96 atoms.", "method": "Plane-wave PAW DFT, with a dipole correction, a 2×2 k-mesh shifted off Γ and 0.03 eV of Gaussian smearing, from which the energies are extrapolated to none. r²SCAN+rVV10 (cutoff 570 eV) chose the structures. PBEsol (510 eV) and rev-vdW-DF2 (510 eV) relaxed those again wherever they give a value, with no wider search. All are on r²SCAN+rVV10's lattice. HSE06+D3(BJ) (510 eV) gives single points on r²SCAN+rVV10's structures. In the DFT code each final energy had a search for lower electronic states with collinear spins, which doesn't try every magnetic order. There is no spin–orbit, zero-point or thermal term, and no vibrations were calculated. The free atom is in each method's lowest state, which needn't be the real atom's.", "search": "The learned potentials PET-MAD-S v1.6.0 and PET-OMat-S v1.0.0 (with D3) and a third one relaxed 350 random, grown and altered starts, and any that split or came within 4.3 Å of its periodic image was dropped. r²SCAN+rVV10 at 450 eV on a 1×1 k-mesh shifted off Γ began to relax 9 of their low structures, and went on with 6, of which 4 had the full settings. A potential also chose some of the relaxations' steps, but every structure here ends on DFT's own forces (at most 0.06 eV/Å, or 0.08 in the other relaxed methods).", "definitions": "A cluster is heaped if an atom sits on top of others, or stands over 1.2 Å above one and clearly further from the slab, so an upright one counts. Any other is called flat, and can be tilted, puckered or even three-dimensional. Either may be a saddle. One under which a bond of the slab has parted counts apart, as reacted. Reactions, alloying and defects weren't searched for. But for their difference, the energies are of the lower of flat and heaped, and a positive binding is a gain.", "known_errors": "This method missed our own marks against measurements. In r²SCAN+rVV10, dimers' binding on metals had a median error of 47% (0.09 eV; always guessing the measured median gives 34%), too strong in 6 of 14, with the right sign in 10 of 11 changes over 0.1 eV. Lone atoms' binding, nearly all on metals, had a median error of 26% (0.53 eV; always guessing the measured median gives 15%), too strong in 21 of 26, with the right sign in 48 of 62 changes over 0.1 eV. Whether the flat cluster of six is the lower gave the observed wetting in 50 of 59 pairs, and wrongly said 'wets' in 9 and 'does not wet' in 0, while guessing that metals alone are wetted gets 50. No nitride, silica or passivated face was among these. A search of twice the effort from another seed, on 25 random pairs of this sort, ended over 0.1 eV lower for 8 of 129 structures and as much higher for 1 (by at most 1.2 eV, or 11% of that one's binding against free atoms). It found 6 forms that the first hadn't, and missed 3. With a denser mesh (and a metal one layer thicker) or a wider sheet, the binding per atom of 12 clusters of four against free atoms moved by at most 0.09 eV (2%). Heaped less flat moved by at most 0.11 eV (10% of its mean size), but for one case whose new search missed the lowest heap, by 2.0 eV.", "energies_eV": {"heaped less flat, for the whole cluster (positive if flat is lower)": {"r²SCAN+rVV10": -0.11, "PBEsol": -0.2, "rev-vdW-DF2": -0.18, "HSE06+D3(BJ)": -0.04}, "binding per atom, against lone adatoms": {"r²SCAN+rVV10": 0.7, "PBEsol": 0.83, "rev-vdW-DF2": 0.77, "HSE06+D3(BJ)": 0.67}, "binding of the last atom, against a lone adatom": {"r²SCAN+rVV10": 1.41, "PBEsol": 1.67, "rev-vdW-DF2": 1.55, "HSE06+D3(BJ)": 1.35}, "energy per atom over the bulk metal": {"r²SCAN+rVV10": 1.71, "PBEsol": 1.63, "rev-vdW-DF2": 1.42}, "binding per atom, against free atoms": {"r²SCAN+rVV10": 1.46, "PBEsol": 1.46, "rev-vdW-DF2": 1.34, "HSE06+D3(BJ)": 1.38}}, "agreement_on_the_sign": {"heaped less flat, for the whole cluster (positive if flat is lower)": "too close to tell, as a value is within 0.05 eV of zero", "binding per atom, against lone adatoms": "all 4 methods agree"}, "structures_in_r²SCAN+rVV10": {"surface_cell_ang": [[11.87, 0.0], [0.0, 11.87]], "flat": {"shape": "a line", "raised_atoms": 0, "distances_between_neighbours_ang": [2.57], "each_atom's_nearest_in_the_slab_ang": ["O 2.60, Mg 2.84", "O 2.62, Mg 2.84"], "heights_over_the_clean_slab's_highest_atom_but_H_ang": [2.5, 2.52], "largest_move_of_a_slab_atom_but_H_ang": 0.04, "bader_charge_e": -0.14, "atoms'_Hirshfeld_moments_muB": [0.0, 0.0], "moment_of_the_cell_muB": 0.0, "highest_filled_and_lowest_empty_level_on_the_mesh_from_the_vacuum_eV": [-4.64, -2.7], "binding_within_the_cluster_lifted_off_and_frozen_eV": 1.77, "binding_of_that_frozen_cluster_to_the_slab_eV": 1.04, "distance_to_its_periodic_image_ang": 10.2, "atoms_from_its_middle_ang": ["Ag -0.91 0.91 -0.01", "Ag 0.91 -0.91 0.01"], "nearest_slab_atoms_ang": ["O -1.49 1.50 -2.47", "O 1.51 -1.50 -2.47", "Mg 0.01 0.00 -2.53", "Mg -2.96 -0.02 -2.54", "Mg 0.03 2.98 -2.54"]}, "heaped": {"shape": "a line", "raised_atoms": 1, "distances_between_neighbours_ang": [2.52], "each_atom's_nearest_in_the_slab_ang": ["O 2.21", "O 4.74"], "heights_over_the_clean_slab's_highest_atom_but_H_ang": [2.23, 4.75], "largest_move_of_a_slab_atom_but_H_ang": 0.04, "bader_charge_e": -0.17, "atoms'_Hirshfeld_moments_muB": [0.0, 0.0], "moment_of_the_cell_muB": 0.0, "highest_filled_and_lowest_empty_level_on_the_mesh_from_the_vacuum_eV": [-4.84, -2.09], "binding_within_the_cluster_lifted_off_and_frozen_eV": 1.78, "binding_of_that_frozen_cluster_to_the_slab_eV": 1.14, "distance_to_its_periodic_image_ang": 11.9, "atoms_from_its_middle_ang": ["Ag -0.01 0.00 -1.26", "Ag 0.01 0.00 1.26"], "nearest_slab_atoms_ang": ["O -0.01 0.00 -3.47", "Mg 1.50 -1.51 -3.53", "Mg 1.50 1.51 -3.53", "Mg -1.52 -1.51 -3.53", "Mg -1.52 1.51 -3.53"]}}, "states_in_HSE06+D3(BJ)": {"flat": {"moment_of_the_cell_muB": 0.0, "highest_filled_and_lowest_empty_level_on_the_mesh_from_the_vacuum_eV": [-4.74, -2.38]}, "heaped": {"moment_of_the_cell_muB": 0.0, "highest_filled_and_lowest_empty_level_on_the_mesh_from_the_vacuum_eV": [-4.94, -1.86]}, "clean slab": {"band_edges_from_the_vacuum_on_a_2x2_mesh_through_Gamma_eV": [-6.11, -1.22]}, "D3's_part_of_heaped_less_flat_which_can_jump_with_coordination_eV": 0.25}, "lone_adatom": {"binding_against_the_free_atom_eV": {"r²SCAN+rVV10": 0.75, "PBEsol": 0.63, "rev-vdW-DF2": 0.57, "HSE06+D3(BJ)": 0.71}, "in_r²SCAN+rVV10": {"each_atom's_nearest_in_the_slab_ang": ["O 2.31"], "heights_over_the_clean_slab's_highest_atom_but_H_ang": [2.32], "largest_move_of_a_slab_atom_but_H_ang": 0.03, "bader_charge_e": -0.14, "atoms'_Hirshfeld_moments_muB": [0.7], "moment_of_the_cell_muB": 1.0, "highest_filled_and_lowest_empty_level_on_the_mesh_from_the_vacuum_eV": [-4.2, -3.01]}}, "free_atom's_unpaired_electrons": {"r²SCAN+rVV10": 1.0, "PBEsol": 1.0, "rev-vdW-DF2": 1.0, "HSE06+D3(BJ)": 1.0}, "bulk_metal_cohesive_energy_eV": {"r²SCAN+rVV10": 3.17, "PBEsol": 3.09, "rev-vdW-DF2": 2.77}, "clean_slab_in_r²SCAN+rVV10": {"band_edges_from_the_vacuum_on_a_2x2_mesh_through_Gamma_eV": [-5.46, -1.36]}, "run_times": ["relaxations with a learned potential, and not DFT, 3 runs (97 to 98 atoms): 3 to 9 s each on one shared H100.", "search for a cluster's structures on the learned potential PET-MAD-S v1.6.0, 2 runs (97 to 98 atoms): 164 to 231 s each on 8 vCPUs (AMD EPYC).", "search for a cluster's structures on the learned potential PET-OMat-S v1.0.0, 2 runs (97 to 98 atoms): 96 to 166 s each on 8 vCPUs (AMD EPYC).", "r²SCAN+rVV10 points of a first look at a cluster, in the DFT code, 3 runs (97 to 98 atoms): 87 to 190 s each on 8 vCPUs (AMD EPYC, AMD EPYC 9755).", "r²SCAN+rVV10 points of a first look at a cluster (first steps chosen on PET-MAD-S v1.6.0, corrected to them), in the DFT code, 5 runs (97 to 98 atoms): 102 to 220 s each on 8 vCPUs (AMD EPYC, AMD EPYC 9755).", "r²SCAN+rVV10 points of a first look at a cluster (first steps chosen on PET-OMat-S v1.0.0, corrected to them), in the DFT code, 4 runs (97 to 98 atoms): 175 to 227 s each on 8 vCPUs (AMD EPYC 9755).", "r²SCAN+rVV10 points that relax a cluster (first steps chosen on PET-MAD-S v1.6.0, corrected to them), in the DFT code (98 atoms): 227 s on 8 vCPUs (Intel Xeon).", "r²SCAN+rVV10 points that relax a cluster, with the search for lower states (first steps chosen on PET-OMat-S v1.0.0, corrected to them), in the DFT code, 4 runs (97 to 98 atoms): 511 to 860 s each on 16 vCPUs (AMD EPYC 9755, Intel Xeon).", "r²SCAN+rVV10 points that relax a cluster, with the search for lower states, in the DFT code, 2 runs (97 to 98 atoms): 313 to 651 s each on 16 vCPUs (AMD EPYC, Intel Xeon Platinum 8488C).", "PBEsol points that relax a cluster, with the search for lower states (first steps chosen on PET-OMat-S v1.0.0, corrected to them), in the DFT code (98 atoms): 84 s on 16 vCPUs (AMD EPYC).", "rev-vdW-DF2 points that relax a cluster, with the search for lower states (first steps chosen on PET-OMat-S v1.0.0, corrected to them), in the DFT code (98 atoms): 185 s on 16 vCPUs (Intel Xeon).", "HSE06+D3(BJ) single point of a cluster on its slab, with the search for lower states, in the DFT code, 2 runs (98 atoms): 45 to 46 s each on one H100.", "r²SCAN+rVV10 single points of a cluster lifted off its slab, with the search for lower states, in the DFT code, 2 runs (2 atoms): 51 to 65 s each on 8 vCPUs (AMD EPYC 9755, Intel Xeon).", "PBEsol points that relax a cluster, with the search for lower states, in the DFT code, 2 runs (97 to 98 atoms): 112 to 259 s each on 16 vCPUs (AMD EPYC, Intel Xeon).", "rev-vdW-DF2 points that relax a cluster, with the search for lower states, in the DFT code, 2 runs (97 to 98 atoms): 197 to 219 s each on 16 vCPUs (AMD EPYC, Intel Xeon).", "r²SCAN+rVV10 relaxation of a clean slab (96 atoms): 110 s on 16 vCPUs (AMD EPYC).", "test of whether clusters break a slab's bonds, on the learned potential PET-MAD-S v1.6.0 (100 atoms): 82 s on 4 vCPUs (Intel Xeon).", "test of whether clusters break a slab's bonds, on the learned potential PET-OMat-S v1.0.0 (100 atoms): 64 s on 4 vCPUs (Intel Xeon).", "drawing of a cluster's random starts, 14 runs (97 to 102 atoms): 2 to 5 s each on 4 vCPUs (AMD EPYC, Intel Xeon).", "r²SCAN+rVV10 points that relax a cluster, in the DFT code (97 atoms): 98 s on 8 vCPUs (AMD EPYC 9755).", "r²SCAN+rVV10 points that relax a cluster (first steps chosen on PET-OMat-S v1.0.0, corrected to them), in the DFT code (97 atoms): 57 s on 8 vCPUs (AMD EPYC).", "PBEsol relaxation of a clean slab, 2 runs (96 atoms): 14 to 66 s each on 16 vCPUs (AMD EPYC).", "rev-vdW-DF2 relaxation of a clean slab, 2 runs (96 atoms): 28 to 109 s each on 16 vCPUs (AMD EPYC).", "HSE06+D3(BJ) single point of a cluster on its slab, with the search for lower states, in the DFT code (97 atoms): 2,337 s on 32 vCPUs (AMD EPYC 9755).", "r²SCAN+rVV10 single point of a clean slab, with the search for lower states, in the DFT code (96 atoms): 92 s on 16 vCPUs (AMD EPYC).", "r²SCAN+rVV10 states of a free atom in the DFT code (1 atoms): 38 s on 8 vCPUs (AMD EPYC).", "r²SCAN+rVV10 relaxation of a bulk metal in the DFT code (1 atoms): 9 s on 8 vCPUs (AMD EPYC).", "r²SCAN+rVV10 single point of a clean slab, for its band edges, in the DFT code (96 atoms): 9 s on one H200.", "PBEsol single point of a clean slab, with the search for lower states, in the DFT code (96 atoms): 52 s on 16 vCPUs (AMD EPYC).", "PBEsol states of a free atom in the DFT code (1 atoms): 12 s on 8 vCPUs (AMD EPYC).", "PBEsol relaxation of a bulk metal in the DFT code (1 atoms): 8 s on 8 vCPUs (AMD EPYC).", "rev-vdW-DF2 single point of a clean slab, with the search for lower states, in the DFT code (96 atoms): 68 s on 16 vCPUs (AMD EPYC).", "rev-vdW-DF2 states of a free atom in the DFT code (1 atoms): 23 s on 8 vCPUs (AMD EPYC).", "rev-vdW-DF2 relaxation of a bulk metal in the DFT code (1 atoms): 9 s on 8 vCPUs (AMD EPYC).", "HSE06+D3(BJ) single point of a clean slab, with the search for lower states, in the DFT code (96 atoms): 44 s on one H200.", "HSE06+D3(BJ) states of a free atom in the DFT code (1 atoms): 24 s on 8 vCPUs (AMD EPYC).", "HSE06+D3(BJ) single point of a clean slab, for its band edges, in the DFT code (96 atoms): 10 s on one H100."]}